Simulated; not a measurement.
{"series": "Single impacts of Ar at 50 eV on bare faces of the class: group IV, along the normal, aimed at a point 0.1 Å from the middle of the widest gap between the top atoms", "what_changes": "the material or face, and with it the cell", "about": "These values are gathered from the members' own records, and the series may have further members that aren't given here. A pair of members is compared in the methods that have both. The methods disagree on it if two put it in opposite orders, each by more than any stated margin, and it's otherwise too close to tell if one is within that margin. Signs are counted likewise. A percentage is null where the mean size is within the margin. Agreement between methods doesn't show that they're right.", "quantities": [{"quantity": "the share of its energy that the projectile takes away, in %", "methods_and_checks": ["Each value is from one trajectory of a neutral atom into a slab at rest, by Born–Oppenheimer dynamics in VASP in the functional that is named. It hasn't been checked against measurements. The periodic cells are small, which can change what leaves and the damage. Such cells were tested against much larger ones with Ar, on a learned potential. Where either cell lost an atom off its top, both lost as many in about 70%. The counts of broken bonds differed by 28% of their mean. Bonds are judged by distance."], "members": [{"member": "bare Ge(100), with buckled dimers (p(2×2))", "note": "In r²SCAN: The Ar is reflected, and keeps 5.42 eV (10.8% of its energy). Nothing else leaves within 657 fs. Its own record lists a doubt.", "r²SCAN": 10.8}, {"member": "bare Si(100), with buckled dimers (p(2×2))", "note": "In r²SCAN: The Ar is reflected, and keeps 1.21 eV (2.4% of its energy). Knocked out through the back: Si. The impact reaches the slab's back, so the slab wasn't relaxed. Its own record lists a doubt.", "r²SCAN": 2.4}, {"member": "bare Si₀.₅Ge₀.₅(100), with buckled dimers (p(2×2))", "note": "In r²SCAN: The Ar is reflected, and keeps 9.37 eV (18.7% of its energy). Nothing else leaves within 416 fs. Once relaxed, atoms of the slab that have moved by over 1 Å: 1 Si (it began 4.4 Å beneath the host's top). The furthest move is 4.53 Å. Bonds between its remaining atoms that are broken: 3 Si–Si and 1 Ge–Si. New ones: 6 Ge–Si and 3 Si–Si (2.42 to 2.85 Å). Its own record lists a doubt.", "r²SCAN": 18.7}]}, {"quantity": "the projectile's greatest depth beneath the host's highest atom, in Å", "methods_and_checks": ["Each value is from one trajectory of a neutral atom into a slab at rest, by Born–Oppenheimer dynamics in VASP in the functional that is named. It hasn't been checked against measurements."], "members": [{"member": "bare Ge(100), with buckled dimers (p(2×2))", "note": "Its own record lists a doubt.", "r²SCAN": 1.83}, {"member": "bare Si(100), with buckled dimers (p(2×2))", "note": "Its own record lists a doubt.", "r²SCAN": 3.8}, {"member": "bare Si₀.₅Ge₀.₅(100), with buckled dimers (p(2×2))", "note": "Its own record lists a doubt.", "r²SCAN": 2.03}]}, {"quantity": "the greatest kinetic energy of any of the slab's atoms, in eV", "methods_and_checks": ["Each value is from one trajectory of a neutral atom into a slab at rest, by Born–Oppenheimer dynamics in VASP in the functional that is named. It hasn't been checked against measurements."], "members": [{"member": "bare Ge(100), with buckled dimers (p(2×2))", "note": "Its own record lists a doubt.", "r²SCAN": 34.71}, {"member": "bare Si(100), with buckled dimers (p(2×2))", "note": "Its own record lists a doubt.", "r²SCAN": 36.97}, {"member": "bare Si₀.₅Ge₀.₅(100), with buckled dimers (p(2×2))", "note": "Its own record lists a doubt.", "r²SCAN": 23.66}]}, {"quantity": "the potential energy at the step with the greatest force on the projectile, in eV", "methods_and_checks": ["Single points in VASP on structures from one r²SCAN trajectory for each member, counted from the slab at rest and the projectile far away. All the methods share those structures, and what an impact leaves is partly chance, so their agreement doesn't make a jump between members a trend. No such energy has been checked against a measurement."], "members": [{"member": "bare Ge(100), with buckled dimers (p(2×2))", "note": "Its own record lists a doubt.", "r²SCAN": 33.23, "r²SCAN+rVV10": 33.01, "PBEsol": 31.71, "RPBE": 33.67}, {"member": "bare Si(100), with buckled dimers (p(2×2))", "note": "Its own record lists a doubt.", "r²SCAN": 24.2, "r²SCAN+rVV10": 24.02, "PBEsol": 23.04, "RPBE": 24.68}, {"member": "bare Si₀.₅Ge₀.₅(100), with buckled dimers (p(2×2))", "note": "Its own record lists a doubt.", "r²SCAN": 28.94, "r²SCAN+rVV10": 28.72, "PBEsol": 27.5, "RPBE": 29.38}], "agreement": {"margin": 0.2, "all methods": {"on_each_member's_sign": {"agree": 3, "disagree": 0}, "on_each_pair's_order": {"agree": 3, "disagree": 0}}, "r²SCAN+rVV10 against r²SCAN": {"on_each_member's_sign": {"agree": 3, "disagree": 0}, "on_each_pair's_order": {"agree": 3, "disagree": 0}, "mean_difference": -0.207, "mean_absolute_difference_as_percent_of_the_mean_size": 0.7, "mean_absolute_difference_in_changes_between_members_as_percent_of_their_mean_size": 0.4}, "PBEsol against r²SCAN": {"on_each_member's_sign": {"agree": 3, "disagree": 0}, "on_each_pair's_order": {"agree": 3, "disagree": 0}, "mean_difference": -1.37, "mean_absolute_difference_as_percent_of_the_mean_size": 4.8, "mean_absolute_difference_in_changes_between_members_as_percent_of_their_mean_size": 4.0}, "RPBE against r²SCAN": {"on_each_member's_sign": {"agree": 3, "disagree": 0}, "on_each_pair's_order": {"agree": 3, "disagree": 0}, "mean_difference": 0.453, "mean_absolute_difference_as_percent_of_the_mean_size": 1.6, "mean_absolute_difference_in_changes_between_members_as_percent_of_their_mean_size": 0.4}}}]}